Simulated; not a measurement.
{"formula": "ZrNb3(PO4)6", "space_group": "R3", "property": "surface energy and band edges", "of": {"face": "(1 0 -1 1)", "terminations": ["P, with O at 0.09 Å, O at 0.27 Å and ZrO at 0.82 Å beneath it as cut", "O, with O at 0.13 Å, NbO at 0.52 Å, O at 0.92 Å, O at 1.06 Å, P at 1.35 Å and O at 1.52 Å beneath it as cut"]}, "method": {"name": "r²SCAN on a slab", "program": "dft"}, "notes": ["The cut breaks 2.9 Nb–O (1.95 to 1.99 Å), 2.9 P–O (1.54 Å) and 2.9 Zr–O (2.06 to 2.08 Å) bonds per nm², for the two new faces together.", "The slab's two sides differ, so its energy and stress are their means, and any pair of numbers is in the order of the terminations.", "The slab is bare and stoichiometric. A learned potential (PET-OMat) chose its cut.", "The remaining notes are on the crystal's structure and ground state.", "r²SCAN can choose the wrong magnetic order, or give one to a crystal that really has none."], "caution": "Some of these results are doubtful; see the notes after them.", "structure": {"cell": {"a": 8.784, "c": 22.283}, "sites": [["Zr", "3a", 0, 0, 0.0003], ["Nb", "3a", 0, 0, 0.2186], ["Nb", "3a", 0, 0, 0.502], ["Nb", "3a", 0, 0, 0.7189], ["P", "9b", 0.0492, 0.3834, 0.7769], ["P", "9b", 0.0566, 0.6747, 0.2776], ["O", "9b", 0.0066, 0.8222, 0.5547], ["O", "9b", 0.0257, 0.8314, 0.2683], ["O", "9b", 0.0431, 0.2083, 0.056], ["O", "9b", 0.042, 0.2075, 0.7691], ["O", "9b", 0.154, 0.4728, 0.1207], ["O", "9b", 0.1596, 0.7072, 0.6172], ["O", "9b", 0.1606, 0.4748, 0.833], ["O", "9b", 0.1706, 0.7117, 0.3332]], "relaxed_in": "r²SCAN", "starting_structure": "a guess, made by putting other elements into another crystal's structure, and relaxing or resizing it with learned potentials", "slab": {"atoms": 102, "thickness_A": 21.6, "surface_cell": {"a": 8.78, "b": 8.99, "gamma": 119.2}}}, "values": {"mean_surface_energy_J_per_m2": null, "ionisation_energy_eV": null, "electron_affinity_eV": null}, "ground_state": {"method": "r²SCAN", "program": "dft", "energy_above_hull_meV_per_atom": 0, "magnetic_order": "ferromagnetic"}, "notes_on_the_results": {"notes": ["As cut, the slab seems to have an electric field inside, from a polar cut or from charge that passes between its sides, and it wasn't relaxed. Another termination of this face needn't have one. Such a field tilts a slab's levels, and makes its energy depend on its thickness. So its figures are unreliable, and none is given as a value.", "The remaining notes are on the crystal's structure and ground state.", "Without a U, the gap in r²SCAN of a compound with moments on an open d shell can be several times too narrow."], "on_the_method": {"known_error": "None applies, since it gives no value."}}, "run_times": {"this_property": ["The learned potential PET-OMat, first guess at the structure, which DFT may not use (34 atoms): 22 s on 4 vCPUs (AMD EPYC).", "The learned potential PET-OMat, screening and relaxations of candidate slabs, 7 runs: from 11 s (at most 96 atoms) to 16 min (at most 200 atoms, 12 faces) on 16 vCPUs, summing to 31 min.", "r²SCAN single point, 30 runs (spin-polarised): from 78 s (34 atoms, 96 k-points) to 35 min (102 atoms, 49 k-points, cell with vacuum) on 16 vCPUs, summing to 5.5 h.", "r²SCAN single point, 7 runs (170 atoms, spin-polarised, cell with vacuum): from 25 min to 37 min (both of those: 35 k-points) on 32 vCPUs (Intel Xeon), summing to 3.4 h.", "r²SCAN relaxation in a fixed cell, 14 runs (spin-polarised, cell with vacuum): from 4.4 min (68 atoms, 9 k-points, 9 steps) to 52 min (170 atoms, 6 k-points, 23 steps) on 16 vCPUs, summing to 4.1 h.", "r²SCAN relaxation in a fixed cell, 3 runs (170 atoms, 15 k-points, spin-polarised, cell with vacuum): from 17 min (6 steps) to 60 min (17 steps) on 32 vCPUs (Intel Xeon), summing to 1.7 h.", "r²SCAN single point with band energies, 4 runs (spin-polarised): from 14 s (34 atoms, 16 k-points, bands at 1 k-point) to 35 min (170 atoms, 12 k-points, bands at 17 k-points, cell with vacuum) on 16 vCPUs (Intel Xeon), summing to 68 min.", "r²SCAN single point with band energies, 3 runs (170 atoms, bands at 17 k-points, spin-polarised, cell with vacuum): from 36 min (35 k-points) to 44 min (28 k-points) on 32 vCPUs (Intel Xeon), summing to 2.0 h.", "HSE06 single point with band energies, 3 runs (34 atoms, 16 k-points, spin-polarised): from 96 s (bands at 3 k-points) to 10 min (bands at 19 k-points) on 16 vCPUs, summing to 15 min.", "PBEsol+U single point, 2 runs (34 atoms, 9 k-points, spin-polarised): 25 s each on 4 vCPUs (AMD EPYC).", "PBEsol+U search for the lowest filling of the orbitals (34 atoms, 9 k-points, spin-polarised, light settings): 3.9 min on 4 vCPUs (AMD EPYC).", "HSE06 single point with band energies (34 atoms, 16 k-points, bands at 18 k-points, spin-polarised): 5.5 min on 16 vCPUs (AMD EPYC).", "HSE06 single point, 5 runs (spin-polarised, cell with vacuum): from 10 min (102 atoms, 4 k-points) to 40 min (102 atoms, 6 k-points) on 16 vCPUs (Intel Xeon), summing to 2.0 h.", "Together these used 444 vCPU-hours.", "These runs were for 7 cuts of its faces together."]}}